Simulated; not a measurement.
{"formula": "Ge2Ta2O8(SO4)", "space_group": "Cc", "property": "infrared spectrum", "method": {"name": "r²SCAN, from the harmonic vibrations at Γ and the Born charges", "program": "dft", "known_error": "In our tests of r²SCAN on 200 measured infrared and Raman lines of 41 crystals, half of the frequencies were within 1.6% and nine in ten within 7%, soft ones worst, but no intensity was compared with a measurement."}, "notes": ["By symmetry, the optical modes are 49A′ + 50A″, seen in both Raman and infrared spectra.", "Only a few kinds of bond are examined in naming a mode's motion, so it may also stretch others.", "The lines are at their harmonic, transverse frequencies. Stability away from Γ wasn't calculated. Intensities are areas, averaged over directions and for a mole of the formula as it's written. A relative one has the largest as 100. Brackets give the direction of the field that is absorbed. Only the main shares of the kinetic energy are given.", "The values leave out spin–orbit coupling.", "The remaining notes are on the crystal's structure and ground state.", "In a wide-gap oxide of Ti, V, Nb, Ta, Mo or W, the gap in r²SCAN is typically 0 to 15% below the measured edge of absorption, by our tests.", "With spin–orbit coupling a gap in r²SCAN is usually too narrow, so it needn't be nearer the real one than the gap without."], "caution": "Some of these results are doubtful; see the notes after them.", "values": {"infrared_active_lines": 99, "strongest_line_cm-1": 790, "its_intensity_km_per_mol": 2473, "total_intensity_km_per_mol": 20150, "highest_polar_longitudinal_frequency_cm-1": 1248, "lines": [{"frequency_cm-1": 32, "symmetry": "A″ (∥ b)", "relative_intensity": 0, "raman_active": true, "kinetic_energy": "O 91%"}, {"frequency_cm-1": 38, "symmetry": "A′ (⊥ b)", "relative_intensity": 0, "raman_active": true, "kinetic_energy": "O 70%, Ta 26%"}, {"frequency_cm-1": 48, "symmetry": "A″ (∥ b)", "relative_intensity": 0, "raman_active": true, "kinetic_energy": "O 78%, Ta 15%"}, {"frequency_cm-1": 76, "symmetry": "A″ (∥ b)", "relative_intensity": 0, "raman_active": true, "kinetic_energy": "O 62%, Ta 19%"}, {"frequency_cm-1": 84, "symmetry": "A′ (⊥ b)", "relative_intensity": 0, "raman_active": true, "kinetic_energy": "Ta 41%, O 39%, Ge 19%"}, {"frequency_cm-1": 89, "symmetry": "A′ (⊥ b)", "relative_intensity": 0, "raman_active": true, "kinetic_energy": "Ta 55%, O 31%"}, {"frequency_cm-1": 96, "symmetry": "A″ (∥ b)", "relative_intensity": 0, "raman_active": true, "kinetic_energy": "Ta 55%, Ge 23%, O 21%"}, {"frequency_cm-1": 104, "symmetry": "A′ (⊥ b)", "relative_intensity": 0, "raman_active": true, "kinetic_energy": "O 45%, Ta 43%"}, {"frequency_cm-1": 106, "symmetry": "A″ (∥ b)", "relative_intensity": 0, "raman_active": true, "kinetic_energy": "Ta 38%, O 36%, Ge 16%"}, {"frequency_cm-1": 110, "symmetry": "A″ (∥ b)", "relative_intensity": 0, "raman_active": true, "kinetic_energy": "O 41%, Ta 33%, Ge 25%"}, {"frequency_cm-1": 111, "symmetry": "A′ (⊥ b)", "relative_intensity": 0, "raman_active": true, "kinetic_energy": "O 51%, Ta 34%"}, {"frequency_cm-1": 117, "symmetry": "A′ (⊥ b)", "relative_intensity": 0, "raman_active": true, "kinetic_energy": "O 44%, Ge 28%, Ta 25%"}, {"frequency_cm-1": 119, "symmetry": "A″ (∥ b)", "relative_intensity": 0, "raman_active": true, "kinetic_energy": "Ta 54%, O 30%"}, {"frequency_cm-1": 121, "symmetry": "A″ (∥ b)", "relative_intensity": 0, "raman_active": true, "kinetic_energy": "O 61%, Ta 33%"}, {"frequency_cm-1": 126, "symmetry": "A′ (⊥ b)", "relative_intensity": 0, "raman_active": true, "kinetic_energy": "O 65%, Ta 18%"}, {"frequency_cm-1": 132, "symmetry": "A′ (⊥ b)", "relative_intensity": 0, "raman_active": true, "kinetic_energy": "O 73%, Ge 21%"}, {"frequency_cm-1": 135, "symmetry": "A′ (⊥ b)", "relative_intensity": 0, "raman_active": true, "kinetic_energy": "O 61%, S 19%", "motion": "shifts SO₄ groups"}, {"frequency_cm-1": 142, "symmetry": "A″ (∥ b)", "relative_intensity": 0, "raman_active": true, "kinetic_energy": "O 46%, Ta 36%, Ge 16%"}, {"frequency_cm-1": 156, "symmetry": "A′ (⊥ b)", "relative_intensity": 0, "raman_active": true, "kinetic_energy": "O 87%"}, {"frequency_cm-1": 158, "symmetry": "A″ (∥ b)", "relative_intensity": 2, "raman_active": true, "kinetic_energy": "O 68%, Ge 15%"}, {"frequency_cm-1": 167, "symmetry": "A′ (⊥ b)", "relative_intensity": 3, "raman_active": true, "kinetic_energy": "O 58%, Ta 21%"}, {"frequency_cm-1": 177, "symmetry": "A″ (∥ b)", "relative_intensity": 0, "raman_active": true, "kinetic_energy": "O 80%"}, {"frequency_cm-1": 185, "symmetry": "A′ (⊥ b)", "relative_intensity": 7, "raman_active": true, "kinetic_energy": "O 75%"}, {"frequency_cm-1": 186, "symmetry": "A″ (∥ b)", "relative_intensity": 0, "raman_active": true, "kinetic_energy": "O 67%, Ge 24%"}, {"frequency_cm-1": 190, "symmetry": "A″ (∥ b)", "relative_intensity": 12, "raman_active": true, "kinetic_energy": "O 56%, Ta 21%"}, {"frequency_cm-1": 206, "symmetry": "A′ (⊥ b)", "relative_intensity": 8, "raman_active": true, "kinetic_energy": "O 75%"}, {"frequency_cm-1": 210, "symmetry": "A″ (∥ b)", "relative_intensity": 0, "raman_active": true, "kinetic_energy": "O 66%, Ta 28%"}, {"frequency_cm-1": 219, "symmetry": "A′ (⊥ b)", "relative_intensity": 25, "raman_active": true, "kinetic_energy": "O 69%, Ta 21%"}, {"frequency_cm-1": 221, "symmetry": "A″ (∥ b)", "relative_intensity": 0, "raman_active": true, "kinetic_energy": "O 71%"}, {"frequency_cm-1": 234, "symmetry": "A′ (⊥ b)", "relative_intensity": 0, "raman_active": true, "kinetic_energy": "O 61%, Ta 27%"}, {"frequency_cm-1": 234, "symmetry": "A″ (∥ b)", "relative_intensity": 2, "raman_active": true, "kinetic_energy": "O 72%, Ge 18%"}, {"frequency_cm-1": 235, "symmetry": "A′ (⊥ b)", "relative_intensity": 1, "raman_active": true, "kinetic_energy": "O 72%, Ge 15%"}, {"frequency_cm-1": 242, "symmetry": "A″ (∥ b)", "relative_intensity": 7, "raman_active": true, "kinetic_energy": "O 82%"}, {"frequency_cm-1": 247, "symmetry": "A″ (∥ b)", "relative_intensity": 0, "raman_active": true, "kinetic_energy": "O 82%"}, {"frequency_cm-1": 251, "symmetry": "A′ (⊥ b)", "relative_intensity": 24, "raman_active": true, "kinetic_energy": "O 80%"}, {"frequency_cm-1": 258, "symmetry": "A″ (∥ b)", "relative_intensity": 0, "raman_active": true, "kinetic_energy": "O 71%, Ta 19%"}, {"frequency_cm-1": 258, "symmetry": "A′ (⊥ b)", "relative_intensity": 0, "raman_active": true, "kinetic_energy": "O 93%"}, {"frequency_cm-1": 267, "symmetry": "A″ (∥ b)", "relative_intensity": 7, "raman_active": true, "kinetic_energy": "O 67%, Ta 17%, Ge 16%"}, {"frequency_cm-1": 272, "symmetry": "A′ (⊥ b)", "relative_intensity": 4, "raman_active": true, "kinetic_energy": "O 92%"}, {"frequency_cm-1": 286, "symmetry": "A′ (⊥ b)", "relative_intensity": 7, "raman_active": true, "kinetic_energy": "O 83%"}, {"frequency_cm-1": 290, "symmetry": "A′ (⊥ b)", "relative_intensity": 6, "raman_active": true, "kinetic_energy": "O 69%, Ge 19%"}, {"frequency_cm-1": 291, "symmetry": "A″ (∥ b)", "relative_intensity": 2, "raman_active": true, "kinetic_energy": "O 90%"}, {"frequency_cm-1": 296, "symmetry": "A″ (∥ b)", "relative_intensity": 1, "raman_active": true, "kinetic_energy": "O 74%"}, {"frequency_cm-1": 299, "symmetry": "A′ (⊥ b)", "relative_intensity": 4, "raman_active": true, "kinetic_energy": "O 76%, Ge 19%"}, {"frequency_cm-1": 313, "symmetry": "A″ (∥ b)", "relative_intensity": 13, "raman_active": true, "kinetic_energy": "O 79%"}, {"frequency_cm-1": 314, "symmetry": "A′ (⊥ b)", "relative_intensity": 0, "raman_active": true, "kinetic_energy": "O 80%"}, {"frequency_cm-1": 329, "symmetry": "A″ (∥ b)", "relative_intensity": 0, "raman_active": true, "kinetic_energy": "O 79%"}, {"frequency_cm-1": 332, "symmetry": "A′ (⊥ b)", "relative_intensity": 1, "raman_active": true, "kinetic_energy": "O 53%, Ge 41%"}, {"frequency_cm-1": 339, "symmetry": "A″ (∥ b)", "relative_intensity": 3, "raman_active": true, "kinetic_energy": "O 52%, Ge 40%"}, {"frequency_cm-1": 341, "symmetry": "A′ (⊥ b)", "relative_intensity": 2, "raman_active": true, "kinetic_energy": "O 70%, Ge 20%"}, {"frequency_cm-1": 351, "symmetry": "A″ (∥ b)", "relative_intensity": 0, "raman_active": true, "kinetic_energy": "O 82%"}, {"frequency_cm-1": 365, "symmetry": "A′ (⊥ b)", "relative_intensity": 2, "raman_active": true, "kinetic_energy": "O 79%"}, {"frequency_cm-1": 371, "symmetry": "A″ (∥ b)", "relative_intensity": 2, "raman_active": true, "kinetic_energy": "O 64%, Ge 32%"}, {"frequency_cm-1": 371, "symmetry": "A′ (⊥ b)", "relative_intensity": 1, "raman_active": true, "kinetic_energy": "O 81%"}, {"frequency_cm-1": 375, "symmetry": "A″ (∥ b)", "relative_intensity": 1, "raman_active": true, "kinetic_energy": "O 68%, Ge 27%"}, {"frequency_cm-1": 406, "symmetry": "A′ (⊥ b)", "relative_intensity": 7, "raman_active": true, "kinetic_energy": "O 51%, Ge 34%"}, {"frequency_cm-1": 411, "symmetry": "A″ (∥ b)", "relative_intensity": 0, "raman_active": true, "kinetic_energy": "O 55%, Ge 34%"}, {"frequency_cm-1": 414, "symmetry": "A″ (∥ b)", "relative_intensity": 0, "raman_active": true, "kinetic_energy": "O 55%, Ge 31%"}, {"frequency_cm-1": 421, "symmetry": "A′ (⊥ b)", "relative_intensity": 2, "raman_active": true, "kinetic_energy": "O 55%, Ge 31%"}, {"frequency_cm-1": 424, "symmetry": "A′ (⊥ b)", "relative_intensity": 4, "raman_active": true, "kinetic_energy": "O 65%, Ge 28%"}, {"frequency_cm-1": 429, "symmetry": "A″ (∥ b)", "relative_intensity": 0, "raman_active": true, "kinetic_energy": "O 73%, Ge 16%"}, {"frequency_cm-1": 437, "symmetry": "A″ (∥ b)", "relative_intensity": 0, "raman_active": true, "kinetic_energy": "O 97%", "motion": "bends SO₄ groups"}, {"frequency_cm-1": 437, "symmetry": "A′ (⊥ b)", "relative_intensity": 2, "raman_active": true, "kinetic_energy": "O 89%", "motion": "bends SO₄ groups"}, {"frequency_cm-1": 445, "symmetry": "A′ (⊥ b)", "relative_intensity": 2, "raman_active": true, "kinetic_energy": "O 93%", "motion": "bends SO₄ groups"}, {"frequency_cm-1": 448, "symmetry": "A″ (∥ b)", "relative_intensity": 0, "raman_active": true, "kinetic_energy": "O 94%", "motion": "bends SO₄ groups"}, {"frequency_cm-1": 458, "symmetry": "A″ (∥ b)", "relative_intensity": 0, "raman_active": true, "kinetic_energy": "O 62%, Ge 29%"}, {"frequency_cm-1": 462, "symmetry": "A′ (⊥ b)", "relative_intensity": 8, "raman_active": true, "kinetic_energy": "O 59%, Ge 28%"}, {"frequency_cm-1": 490, "symmetry": "A′ (⊥ b)", "relative_intensity": 3, "raman_active": true, "kinetic_energy": "O 65%, Ge 28%"}, {"frequency_cm-1": 511, "symmetry": "A″ (∥ b)", "relative_intensity": 3, "raman_active": true, "kinetic_energy": "O 64%, Ge 26%"}, {"frequency_cm-1": 582, "symmetry": "A″ (∥ b)", "relative_intensity": 0, "raman_active": true, "kinetic_energy": "O 71%, S 28%", "motion": "bends SO₄ groups"}, {"frequency_cm-1": 583, "symmetry": "A′ (⊥ b)", "relative_intensity": 0, "raman_active": true, "kinetic_energy": "O 71%, S 28%", "motion": "bends SO₄ groups"}, {"frequency_cm-1": 602, "symmetry": "A′ (⊥ b)", "relative_intensity": 0, "raman_active": true, "kinetic_energy": "O 69%, S 29%", "motion": "bends SO₄ groups"}, {"frequency_cm-1": 603, "symmetry": "A″ (∥ b)", "relative_intensity": 0, "raman_active": true, "kinetic_energy": "O 66%, S 34%", "motion": "bends SO₄ groups"}, {"frequency_cm-1": 645, "symmetry": "A′ (⊥ b)", "relative_intensity": 3, "raman_active": true, "kinetic_energy": "O 71%, S 29%", "motion": "bends SO₄ groups"}, {"frequency_cm-1": 653, "symmetry": "A″ (∥ b)", "relative_intensity": 0, "raman_active": true, "kinetic_energy": "O 72%, S 26%", "motion": "bends SO₄ groups"}, {"frequency_cm-1": 790, "symmetry": "A′ (⊥ b)", "relative_intensity": 100, "raman_active": true, "kinetic_energy": "O 91%", "motion": "stretches Ge–O"}, {"frequency_cm-1": 795, "symmetry": "A″ (∥ b)", "relative_intensity": 95, "raman_active": true, "kinetic_energy": "O 90%", "motion": "stretches Ge–O"}, {"frequency_cm-1": 798, "symmetry": "A′ (⊥ b)", "relative_intensity": 83, "raman_active": true, "kinetic_energy": "O 90%", "motion": "stretches Ge–O"}, {"frequency_cm-1": 807, "symmetry": "A″ (∥ b)", "relative_intensity": 0, "raman_active": true, "kinetic_energy": "O 92%", "motion": "stretches Ge–O"}, {"frequency_cm-1": 808, "symmetry": "A′ (⊥ b)", "relative_intensity": 39, "raman_active": true, "kinetic_energy": "O 94%", "motion": "stretches Ge–O"}, {"frequency_cm-1": 828, "symmetry": "A′ (⊥ b)", "relative_intensity": 35, "raman_active": true, "kinetic_energy": "O 93%", "motion": "stretches Ge–O"}, {"frequency_cm-1": 829, "symmetry": "A″ (∥ b)", "relative_intensity": 0, "raman_active": true, "kinetic_energy": "O 93%", "motion": "stretches Ge–O"}, {"frequency_cm-1": 846, "symmetry": "A″ (∥ b)", "relative_intensity": 51, "raman_active": true, "kinetic_energy": "O 94%", "motion": "stretches Ge–O"}, {"frequency_cm-1": 860, "symmetry": "A′ (⊥ b)", "relative_intensity": 0, "raman_active": true, "kinetic_energy": "O 93%", "motion": "stretches Ge–O"}, {"frequency_cm-1": 944, "symmetry": "A″ (∥ b)", "relative_intensity": 7, "raman_active": true, "kinetic_energy": "O 81%", "motion": "stretches Ge–O"}, {"frequency_cm-1": 957, "symmetry": "A′ (⊥ b)", "relative_intensity": 44, "raman_active": true, "kinetic_energy": "O 80%, S 16%", "motion": "stretches Ge–O"}, {"frequency_cm-1": 964, "symmetry": "A″ (∥ b)", "relative_intensity": 15, "raman_active": true, "kinetic_energy": "O 92%", "motion": "stretches Ge–O"}, {"frequency_cm-1": 991, "symmetry": "A″ (∥ b)", "relative_intensity": 0, "raman_active": true, "kinetic_energy": "O 97%", "motion": "stretches Ge–O"}, {"frequency_cm-1": 995, "symmetry": "A′ (⊥ b)", "relative_intensity": 8, "raman_active": true, "kinetic_energy": "O 97%", "motion": "stretches Ge–O"}, {"frequency_cm-1": 1006, "symmetry": "A″ (∥ b)", "relative_intensity": 7, "raman_active": true, "kinetic_energy": "O 94%", "motion": "stretches Ge–O"}, {"frequency_cm-1": 1023, "symmetry": "A′ (⊥ b)", "relative_intensity": 9, "raman_active": true, "kinetic_energy": "O 86%"}, {"frequency_cm-1": 1046, "symmetry": "A′ (⊥ b)", "relative_intensity": 27, "raman_active": true, "kinetic_energy": "O 84%", "motion": "stretches Ge–O"}, {"frequency_cm-1": 1057, "symmetry": "A″ (∥ b)", "relative_intensity": 6, "raman_active": true, "kinetic_energy": "O 92%", "motion": "stretches S–O"}, {"frequency_cm-1": 1092, "symmetry": "A′ (⊥ b)", "relative_intensity": 8, "raman_active": true, "kinetic_energy": "O 95%", "motion": "stretches S–O"}, {"frequency_cm-1": 1118, "symmetry": "A″ (∥ b)", "relative_intensity": 14, "raman_active": true, "kinetic_energy": "O 77%, S 22%", "motion": "stretches S–O"}, {"frequency_cm-1": 1155, "symmetry": "A′ (⊥ b)", "relative_intensity": 14, "raman_active": true, "kinetic_energy": "O 61%, S 38%", "motion": "stretches S–O antisymmetrically"}, {"frequency_cm-1": 1168, "symmetry": "A″ (∥ b)", "relative_intensity": 11, "raman_active": true, "kinetic_energy": "O 65%, S 33%", "motion": "stretches S–O antisymmetrically"}, {"frequency_cm-1": 1200, "symmetry": "A′ (⊥ b)", "relative_intensity": 32, "raman_active": true, "kinetic_energy": "O 62%, S 38%", "motion": "stretches S–O antisymmetrically"}, {"frequency_cm-1": 1232, "symmetry": "A″ (∥ b)", "relative_intensity": 12, "raman_active": true, "kinetic_energy": "O 60%, S 39%", "motion": "stretches S–O antisymmetrically"}]}, "structure": {"cell": {"a": 15.599, "b": 8.957, "c": 9.35, "beta": 126.04}, "sites": [["Ge", "4a", 0, 0.0316, 0], ["Ge", "4a", 0.1438, 0.3919, 0.517], ["Ta", "4a", 0.1202, 0.2514, 0.841], ["Ta", "4a", 0.3889, 0.2609, 0.6722], ["S", "4a", 0.3609, 0.1065, 0.0084], ["O", "4a", 0.0221, 0.3272, 0.3392], ["O", "4a", 0.0769, 0.0875, 0.6758], ["O", "4a", 0.0759, 0.14, 0.963], ["O", "4a", 0.1537, 0.3694, 0.7096], ["O", "4a", 0.1509, 0.4189, 0.9887], ["O", "4a", 0.2383, 0.2861, 0.5216], ["O", "4a", 0.2721, 0.1789, 1.0027], ["O", "4a", 0.3541, 0.0544, 0.5296], ["O", "4a", 0.3494, 0.1347, 0.8448], ["O", "4a", 0.4093, 0.428, 0.8103], ["O", "4a", 0.4223, 0.3532, 0.5327], ["O", "4a", 0.4591, 0.1689, 0.1651]], "relaxed_in": "r²SCAN", "starting_structure": "a guess, made by putting other elements into another crystal's structure, and relaxing or resizing it with learned potentials"}, "ground_state": {"method": "r²SCAN", "program": "dft", "energy_above_hull_meV_per_atom": 5, "magnetic_order": "none"}, "notes_on_the_results": {"notes": ["The second strongest line, at 795 cm⁻¹, is 95% as strong as the strongest, so a small error could make them change places.", "The Born charges, as means over directions and each element's atoms, are 4.20 for Ge, 6.41 for Ta, 4.42 for S and −2.14 for O. A line's dipole needn't follow from the mean Born charges, since their principal values run from 3.09 to 4.92 for Ge, from 3.40 to 5.14 for S and from −5.01 to −0.79 for O.", "The remaining notes are on the crystal's structure and ground state.", "The ground state's band edges weren't searched for again with spin–orbit coupling, so its gap with that may be too wide."]}, "run_times": {"this_property": ["r²SCAN DFPT Γ-point phonons, permittivity and Born charges with their ground state (34 atoms, 24 k-points, further k-points of its own for the field's response): 5.5 min on 16 vCPUs (Intel Xeon)."]}}